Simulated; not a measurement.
{"formula": "CaScNi2Ge2", "space_group": "P-3m1", "property": "Bader charges", "method": {"name": "r²SCAN, with Bader's analysis of the density", "program": "our DFT code", "known_error": "In our tests on over 100 crystals, our DFT code's and VASP's mean charges of an element differed by 0.01 e in the median, and by about 0.3 e at most, in perchlorates, where our DFT code's match a calculation with all the electrons."}, "notes": ["A Bader charge is not an oxidation state: in a salt it's usually smaller, and in an alloy it also counts how the atoms share the space.", "Our own script averages the atoms' charges, and gives any maximum of the density on a bond between two like atoms of a non-metal or metalloid to those atoms.", "Electrons between the atoms, as in an electride, count as an atom's unless the density has a maximum there."], "structure": {"cell": {"a": 4.175, "c": 6.93}, "sites": [["Ca", "1a", 0, 0, 0], ["Sc", "1b", 0, 0, 0.5], ["Ni", "2d", "1/3", "2/3", 0.3209], ["Ge", "2d", "1/3", "2/3", 0.7065]], "relaxed_in": "r²SCAN", "starting_structure": "a guess, made by putting other elements into another crystal's structure, and relaxing or resizing it with learned potentials"}, "values": {"mean_charges_e": {"Ca": 1.42, "Sc": 1.54, "Ni": -0.63, "Ge": -0.85}, "mean_basin_volumes_Å3": {"Ca": 14.2, "Sc": 10.1, "Ni": 17.2, "Ge": 22.9}}, "ground_state": {"method": "r²SCAN", "program": "our DFT code", "energy_above_hull_meV_per_atom": 0, "magnetic_order": "none"}, "run_times": {"this_property": ["Our DFT code, r²SCAN single point with Bader charges (6 atoms, 972 k-points): 20 s on 4 vCPUs (AMD EPYC)."]}}